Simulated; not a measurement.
{"formula": "Y2Rh3IrGe4", "space_group": "P-4m2", "property": "orbital make-up of the electronic states", "method": {"name": "r²SCAN, with Löwdin's projections of the states", "program": "our DFT code", "known_error": "In our tests on 61 crystals, our DFT code and VASP agreed within 0.05 eV on a centre and 1 point on a share nine times in ten, but another choice of orbitals often changes a share by 10 to 60% of itself, and typically moves a centre by 0.1 eV, or by 0.3 for an early metal's d and 0.7 for a metal's p."}, "notes": ["Our DFT code projects the states on free atoms' orbitals, made orthogonal by Löwdin's method, and our own script averages over energy, so counts and shares are approximate.", "A shell's centre is the mean energy of the middle 80% of its filled states, over all its element's atoms, and its marks are the means around their 10% and 90% points. Its count includes its share of the bonds, so a formally empty shell has one too.", "Energies are from the Fermi level, and states are counted down to −12 eV, or −17 for Y 4d, Ge 4s and Ge 4p. A shell may have gaps between its marks, so its centre is a mean and needn't be a level. Weight in a distant band can pull a mark far out, and the centre too.", "Densities of states are of both spins, and are converged to about 5%, except beside narrow peaks and in dips. Those at the Fermi level are averaged over about 0.1 eV, so beside a steep edge they take in its tail.", "The rest of the states lies in shells that aren't named, such as most elements' outer s, or in no orbital, as between the atoms. Most metals' empty p shells aren't projected on, so their neighbours' counts and shares take in part of that weight.", "The d shell of Y is wide enough to take in part of the neighbours' states, so its weight in the filled states and at the Fermi level can be too high.", "These states are calculated without spin–orbit coupling, which would split Ir 5d."], "structure": {"cell": {"a": 4.115, "c": 10.294}, "sites": [["Y", "2g", 0, 0.5, 0.2519], ["Rh", "1a", 0, 0, 0], ["Rh", "1b", 0.5, 0.5, 0], ["Rh", "1c", 0.5, 0.5, 0.5], ["Ir", "1d", 0, 0, 0.5], ["Ge", "2g", 0, 0.5, 0.6289], ["Ge", "2g", 0, 0.5, 0.8728]], "relaxed_in": "r²SCAN", "starting_structure": "a guess, made by putting other elements into another crystal's structure, and relaxing or resizing it with learned potentials"}, "values": {"filled_shells": {"Y 4d": {"electrons_per_atom": 2.0, "centre_eV": -2.93, "lower_mark_eV": -8.3, "upper_mark_eV": -0.4}, "Rh 4d": {"electrons_per_atom": 8.4, "centre_eV": -3.21, "lower_mark_eV": -5.4, "upper_mark_eV": -1.5}, "Ir 5d": {"electrons_per_atom": 8.1, "centre_eV": -3.47, "lower_mark_eV": -5.8, "upper_mark_eV": -1.5}, "Ge 4s": {"electrons_per_atom": 1.3, "centre_eV": -9.88, "lower_mark_eV": -11.4, "upper_mark_eV": -4.9}, "Ge 4p": {"electrons_per_atom": 2.9, "centre_eV": -4.18, "lower_mark_eV": -6.9, "upper_mark_eV": -1.4}}, "states_at_the_fermi_level_per_eV_per_atom": 0.45, "mean_states_per_eV_per_atom_in_ranges_from_the_fermi_level": {"−1.5 to 0 eV": 0.43, "−0.3 to 0 eV": 0.32, "0 to 0.3 eV": 0.48, "0 to 1.5 eV": 0.51}, "shares_at_the_fermi_level_percent": {"Rh 4d": 32, "Y 4d": 30, "Ge 4p": 21, "Ir 5d": 9, "Ge 4s": 2, "the rest": 7}, "states_at_the_fermi_level_per_eV_per_atom_of_its_element": {"Y 4d": 0.66, "Rh 4d": 0.48, "Ir 5d": 0.38, "Ge 4s": 0.022, "Ge 4p": 0.23}}, "ground_state": {"method": "r²SCAN", "program": "our DFT code", "energy_above_hull_meV_per_atom": 1, "magnetic_order": "none"}, "notes_on_the_results": {"notes": ["Within 1.5 eV of the Fermi level the density of states, per eV and atom and averaged over about 0.1 eV, is highest (0.75) at +0.55 eV. It stays above half of that from −0.08 to +1.28 eV. Within 1.5 eV of the Fermi level it is lowest (0.29) at −0.20 eV."]}, "run_times": {"this_property": ["Our DFT code, r²SCAN single point with density of states (10 atoms, 324 k-points, 1,792-point k-mesh for the density of states): 64 s on 16 vCPUs (AMD EPYC)."]}}